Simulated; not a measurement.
{"material": "Pbam Pb₃O₄(100) on P2₁/m HfS₃(001)", "family": "junctions of semiconductors and insulators", "design": {"substrate": "HfS3", "film": "Pb3O4", "fit": 1}, "method": "One abrupt interface between two stoichiometric slabs in vacuum, at 0 K, with the film strained to the substrate. Indices are on the axes of each space group's standard setting. Each crystal was relaxed beforehand in r²SCAN+rVV10 in VASP. The learned potential PET-MAD ranked its faces and endings, and with D3 chose the arrangement, and but for magnetic metals and some other magnets set the film's thinning and inner displacements and each slab's far face, which DFT holds as they are. r²SCAN+rVV10 in our DFT code (PAW, 480 eV, dipole correction) relaxed up to 6 Å on each side of the interface, and the same atoms of each slab alone, for up to three pairs of endings. The values are those of the pair with the highest work of separation less the cost of its two cuts, which is the potential's less what the bare slabs gain in DFT. Band edges are those of the unstrained bulk crystals in HSE06, plus any spin–orbit shift from r²SCAN in VASP, lined up by the atoms' potentials in each slab's middle, and followed to the interface along any field there.", "check_against_measurements": {"summary": "The valence offsets were compared with published measurements on 103 pairs, whatever face was measured, and the conduction offsets on 40, many of them derived from measured gaps. They were 0.91 and 0.93 eV off (root mean square). Half of the valence offsets were within 0.38 eV, but 19 missed by over 1 eV, and the worst by 3.9 eV. Sorted afterwards, those with a face that is said to be made neutral by a partly filled plane, or with a warning of a field, did no better than predicting no change, and those with a gap of over 6 eV were about 1.2 eV off. The work and the dipole are unchecked. About a fifth of the library was added after this comparison: most of its magnets, ordered alloys and semimetals, every crystal of over 24 atoms, and those with Pr, Nd or a noble gas.", "properties": {"valence offset": {"bar": "missed, with a mean error in a change of 0.92 eV, against a bar of 0.35 and 1.76 for predicting no change", "least_change_taken_as_resolved": "0.95 eV"}, "conduction offset": {"bar": "missed, with a mean error in a change of 0.70 eV, against a bar of 0.35 and 1.42 for predicting no change", "least_change_taken_as_resolved": "0.95 eV"}}}, "warnings": ["Nothing tests how far the two crystals would react in time, or whether this interface could be grown. Other faces, endings or oxygen contents can give very different values."], "substrate": {"formula": "HfS3", "space_group": "P2_1/m", "lattice_lengths_A": [5.096, 3.591, 8.996], "face": "(001)", "cells_in_the_ending": 1, "outer_planes_before_relaxing": "S₂, Hf at 1.6 Å, S at 2.5 Å", "on_the_relaxed_bare_face": "each element's outermost atom lies at a depth of 0.0 Å for S and 1.6 Å for Hf", "hse06_gap_eV": 1.94, "r2scan_rvv10_gap_without_spin_orbit_coupling_eV": 1.41, "spin_orbit_coupling_included": true, "bare_ionisation_energy_eV": 6.54, "bare_electron_affinity_eV": 4.61}, "film": {"formula": "Pb3O4", "space_group": "Pbam", "lattice_lengths_A": [6.808, 9.883, 3.439], "face": "(100)", "cells_in_the_ending": 1, "outer_planes_before_relaxing": "O₂, Pb₃ at 1.1 Å, O₂ at 2.2 Å", "on_the_relaxed_bare_face": "each element's outermost atom lies at a depth of 0.0 Å for O and 0.9 Å for Pb", "note": "The lattice lengths are the unstrained crystal's, and the bare levels the strained film's.", "hse06_gap_eV": 1.74, "r2scan_rvv10_gap_without_spin_orbit_coupling_eV": 1.23, "spin_orbit_coupling_included": true, "bare_ionisation_energy_eV": 6.19, "bare_electron_affinity_eV": 4.45}, "fit": "1 cell of Pb₃O₄(100) on 2 of HfS₃(001), with [001] along [010], in 36.6 Å² and 97 atoms; the film is strained by +4.4% and +3.1% in the plane and −2.0% along its normal", "values": {"valence_offset_eV": 0.51, "conduction_offset_eV": 0.31, "work_of_separation_J_per_m2": 0.31, "shortest_distance_across_A": 3.06, "interface_dipole_eV": 0.15, "alignment": "staggered (type II), with the lower conduction edge in HfS₃ and the higher valence edge in Pb₃O₄"}, "standard_errors": {}, "definitions": {"valence_offset_eV": "The film's valence edge less the substrate's.", "conduction_offset_eV": "The film's conduction edge less the substrate's.", "work_of_separation_J_per_m2": "The energy to part the interface into two relaxed slabs, with the film still strained.", "shortest_distance_across_A": "The shortest distance between an atom of the substrate and one of the film.", "interface_dipole_eV": "How far joining raises the film's levels against the substrate's, from where a common vacuum level puts them."}, "search": ["the learned potential PET-MAD, with D3's dispersion, relaxed 32 placings, and has a work of separation of 0.34 J/m² for this one", "HfS₃ ends, before relaxing and in one cell of its face, in S₂, Hf at 1.6 Å, S at 2.5 Å", "Pb₃O₄ ends, before relaxing and in one cell of its face, in O₂, Pb₃ at 1.1 Å, O₂ at 2.2 Å"], "other_endings": [], "bonding": "shortest distance across 3.06 Å (O–S, the film's atom first); contacts within 1.17 times their covalent radii and 0.7 Å of both atoms' shortest: none", "structure": {"cell_A": [[3.591, 0.0, 0.0], [0.0, 10.191, 0.0], [0.0, 0.0, 61.44]], "symbols": "S S Hf S S Hf S S S S Hf S S Hf S S S S Hf S S Hf S S S S Hf S S Hf S S S S Hf S S Hf S S S S Hf S S Hf S S O O Pb Pb Pb O O O O Pb Pb Pb O O O O Pb Pb Pb O O O O Pb Pb Pb O O O O Pb Pb Pb O O O O Pb Pb Pb O O O O Pb Pb Pb O O", "substrate_atoms": 48, "positions_from_the_learned_potential_A": [[0.9, 4.94, 6.64], [0.89, 1.92, 6.65], [2.69, 0.88, 8.2], [2.69, 3.43, 9.1], [0.9, 0.87, 10.05], [0.9, 3.42, 10.95], [2.69, 2.38, 12.49], [2.69, 4.45, 12.51], [0.9, 1.02, 15.55], [0.9, 3.1, 15.56], [2.69, 2.05, 17.11], [2.69, 4.6, 18.01], [0.9, 2.05, 18.96], [0.9, 4.6, 19.86], [2.69, 3.56, 21.41], [2.69, 0.54, 21.43], [0.9, 2.2, 24.47], [0.9, 4.28, 24.48], [2.69, 3.23, 26.03], [2.7, 0.68, 26.92], [0.9, 3.23, 27.88], [0.9, 0.67, 28.77], [2.7, 4.77, 30.32], [2.7, 1.72, 30.29], [0.9, 10.03, 6.64], [0.89, 7.01, 6.65], [2.69, 5.97, 8.2], [2.69, 8.52, 9.1], [0.9, 5.97, 10.05], [0.9, 8.52, 10.95], [2.69, 7.48, 12.49], [2.69, 9.55, 12.51], [0.9, 6.12, 15.55], [0.9, 8.19, 15.56], [2.69, 7.15, 17.11], [2.69, 9.7, 18.01], [0.9, 7.15, 18.96], [0.9, 9.7, 19.86], [2.69, 8.65, 21.41], [2.69, 5.63, 21.43], [0.9, 7.3, 24.47], [0.9, 9.37, 24.48], [2.69, 8.33, 26.03], [2.69, 5.78, 26.92], [0.9, 8.33, 27.87], [0.9, 5.79, 28.78], [2.7, 9.84, 30.35], [2.69, 6.84, 30.31], [0.86, 3.81, 54.79], [2.66, 6.64, 54.8], [0.87, 1.67, 53.85], [2.66, 4.72, 53.91], [0.86, 7.71, 53.91], [2.66, 2.76, 52.87], [0.86, 5.73, 52.76], [0.86, 0.67, 51.63], [2.66, 8.03, 51.52], [0.86, 2.88, 50.56], [2.66, 9.95, 50.54], [0.87, 6.83, 50.5], [2.66, 1.7, 49.56], [0.86, 9.07, 49.44], [0.86, 3.96, 48.29], [2.65, 6.79, 48.17], [0.87, 1.74, 47.26], [2.65, 4.86, 47.2], [0.85, 7.98, 47.14], [2.66, 2.92, 46.23], [0.86, 5.74, 46.11], [0.86, 0.66, 44.95], [2.66, 8.02, 44.84], [0.86, 2.88, 43.92], [2.66, 9.96, 43.87], [0.87, 6.83, 43.8], [2.66, 1.7, 42.89], [0.86, 9.07, 42.77], [0.86, 3.96, 41.62], [2.65, 6.79, 41.5], [0.87, 1.74, 40.59], [2.65, 4.86, 40.53], [0.85, 7.98, 40.47], [2.66, 2.92, 39.55], [0.86, 5.74, 39.44], [0.86, 0.66, 38.28], [2.66, 8.02, 38.17], [0.86, 2.9, 37.28], [2.66, 9.97, 37.18], [0.87, 6.85, 37.16], [2.65, 1.71, 36.23], [0.87, 9.06, 36.09], [0.86, 3.97, 35.05], [2.67, 6.95, 34.86], [0.86, 1.95, 33.93], [2.66, 4.96, 33.91], [0.87, 8.0, 33.82], [2.65, 3.04, 33.04], [0.87, 5.84, 32.97]], "relaxed_positions_A": [[0.9, 4.94, 6.64], [0.89, 1.92, 6.65], [2.69, 0.88, 8.2], [2.69, 3.43, 9.1], [0.9, 0.87, 10.05], [0.9, 3.42, 10.95], [2.69, 2.38, 12.49], [2.69, 4.45, 12.51], [0.9, 1.02, 15.55], [0.9, 3.1, 15.56], [2.69, 2.05, 17.11], [2.69, 4.6, 18.01], [0.9, 2.05, 18.96], [0.9, 4.6, 19.86], [2.69, 3.56, 21.41], [2.69, 0.54, 21.43], [0.9, 2.2, 24.47], [0.9, 4.28, 24.48], [2.69, 3.23, 26.03], [2.69, 0.68, 26.93], [0.9, 3.23, 27.88], [0.9, 0.67, 28.78], [2.69, 4.77, 30.33], [2.7, 1.74, 30.3], [0.9, 10.03, 6.64], [0.89, 7.01, 6.65], [2.69, 5.97, 8.2], [2.69, 8.52, 9.1], [0.9, 5.97, 10.05], [0.9, 8.52, 10.95], [2.69, 7.48, 12.49], [2.69, 9.55, 12.51], [0.9, 6.12, 15.55], [0.9, 8.19, 15.56], [2.69, 7.15, 17.11], [2.69, 9.7, 18.01], [0.9, 7.15, 18.96], [0.9, 9.7, 19.86], [2.69, 8.65, 21.41], [2.69, 5.63, 21.43], [0.9, 7.3, 24.47], [0.9, 9.37, 24.48], [2.69, 8.33, 26.03], [2.69, 5.78, 26.93], [0.9, 8.33, 27.88], [0.9, 5.79, 28.79], [2.7, 9.85, 30.39], [2.69, 6.84, 30.33], [0.86, 3.81, 54.79], [2.66, 6.64, 54.8], [0.87, 1.68, 53.85], [2.66, 4.73, 53.91], [0.86, 7.71, 53.91], [2.66, 2.76, 52.87], [0.86, 5.73, 52.76], [0.86, 0.67, 51.63], [2.66, 8.03, 51.52], [0.86, 2.88, 50.56], [2.66, 9.95, 50.54], [0.87, 6.83, 50.5], [2.66, 1.7, 49.56], [0.86, 9.07, 49.45], [0.86, 3.97, 48.29], [2.65, 6.79, 48.18], [0.87, 1.74, 47.27], [2.65, 4.86, 47.2], [0.85, 7.98, 47.15], [2.66, 2.92, 46.23], [0.86, 5.74, 46.11], [0.86, 0.66, 44.96], [2.66, 8.02, 44.84], [0.86, 2.89, 43.92], [2.66, 9.96, 43.87], [0.87, 6.83, 43.81], [2.66, 1.7, 42.89], [0.86, 9.07, 42.78], [0.86, 3.97, 41.62], [2.65, 6.79, 41.51], [0.87, 1.74, 40.6], [2.65, 4.86, 40.53], [0.85, 7.98, 40.48], [2.66, 2.92, 39.56], [0.86, 5.74, 39.44], [0.86, 0.66, 38.29], [2.66, 8.02, 38.17], [0.86, 2.89, 37.3], [2.66, 9.96, 37.19], [0.87, 6.86, 37.15], [2.66, 1.71, 36.24], [0.87, 9.06, 36.11], [0.86, 3.97, 35.06], [2.66, 6.95, 34.87], [0.86, 1.95, 33.94], [2.66, 4.95, 33.93], [0.87, 7.98, 33.81], [2.66, 3.04, 33.06], [0.87, 5.83, 32.99]], "largest_force_eV_per_A": 0.041}, "run_times": ["structure search with the learned potential PET-MAD and D3 (97 atoms): 143 s on 16 vCPUs (Intel Xeon).", "r²SCAN+rVV10 potentials and edges of a bulk crystal in our DFT code, 2 runs (8 to 14 atoms): 7 to 8 s each on 16 vCPUs (AMD EPYC, Intel Xeon).", "HSE06 band edges of a bulk crystal in our DFT code, 2 runs (8 to 14 atoms): 11 to 13 s each on 16 vCPUs (Intel Xeon).", "r²SCAN+rVV10 relaxation of a slab in our DFT code, 3 runs (48 to 97 atoms): 93 to 324 s each on 16 vCPUs (Intel Xeon).", "r²SCAN+rVV10 single point of a slab in our DFT code, 3 runs (48 to 97 atoms): 35 to 120 s each on 16 vCPUs (Intel Xeon)."]}